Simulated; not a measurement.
{"material": "P4₂/mnm IrO₂(100) on Pnma MoO₃(100)", "family": "metals on semiconductors and insulators", "design": {"substrate": "MoO3", "film": "IrO2", "fit": 1}, "method": "One abrupt interface between two stoichiometric slabs in vacuum, at 0 K, with the film strained to the substrate. Indices are on the axes of each space group's standard setting. Each crystal was relaxed beforehand in r²SCAN+rVV10 in VASP. The learned potential PET-MAD ranked its faces and endings, and with D3 chose the arrangement, and but for magnetic metals and some other magnets set the film's thinning and inner displacements and each slab's far face, which DFT holds as they are. r²SCAN+rVV10 in our DFT code (PAW, 480 eV, dipole correction) relaxed up to 6 Å on each side of the interface, and the same atoms of each slab alone, for up to three pairs of endings. The values are those of the pair with the highest work of separation less the cost of its two cuts, which is the potential's less what the bare slabs gain in DFT. Band edges are those of the unstrained bulk crystals in HSE06, plus any spin–orbit shift from r²SCAN in VASP, lined up by the atoms' potentials in each slab's middle, and followed to the interface along any field there.", "check_against_measurements": {"summary": "The barriers were compared with published measurements on 249 pairs, whatever face was measured and with a pair's two barriers related by its measured gap, and were 0.45 eV off for electrons and 0.53 for holes (root mean square), with the largest misses on wide gaps. Their differences between two substrates under one metal beat predicting none, though for electrons only narrowly without the gaps of over 5 eV, but those between two metals on one substrate didn't: they were 0.44 eV off against 0.38, though 70% of those measured at 0.2 eV or more had the right sign. The works were compared with those of 62 pairs, mostly from liquid drops on ceramics or glass and then raised by 28% (the median by which the solid metals' calculated surface energies exceed their liquids' measured surface tensions), and were 0.76 J/m² too high on average, most of all on nitrides, SiC and diamond, and their differences were worse than predicting none (1.04 against 0.54 J/m²). The dipole is unchecked. Where two metals' barriers were calculated to differ by 0.65 eV or more, the measured difference was typically a third of that, so a ranking of metals is the calculation's, and may not hold in real contacts. The 25 electron barriers that were calculated at 0.6 eV or less, with 1.5 eV or more for holes, were 0.5 eV too low on average. About a fifth of the library was added after this comparison: most of its magnets, ordered alloys and semimetals, every crystal of over 24 atoms, and those with Pr, Nd or a noble gas. Eleven electron barriers with those metals, seven of them Cr's, were then 0.77 eV off, or 0.43 without Cr on BN, which was 2.2 eV too low. Three more were stopped unfinished.", "properties": {"electron barrier": {"bar": "missed, with an error in a change of substrate of 0.63 eV, against a bar of 0.40 and 1.31 for predicting no change", "least_change_taken_as_resolved": "0.65 eV"}, "hole barrier": {"bar": "missed, with an error in a change of substrate of 0.80 eV, against a bar of 0.40 and 1.71 for predicting no change", "least_change_taken_as_resolved": "0.8 eV"}}, "failed": {"a barrier's change between two metals on one substrate": "an error of 0.44 eV, against a bar of 0.40 and 0.38 for predicting no change", "work of separation": "an error in a change of 1.04 J/m², against a bar of 0.45 and 0.54 for predicting no change"}}, "known_limit": "Against measurements of liquid metals on crystals with a gap, this method's works of separation did worse than predicting no change. They are those of ideal, clean faces, and can be many times the measured ones, above all on diamond, SiC and nitrides.", "warnings": ["Nothing tests how far the two crystals would react in time, or whether this interface could be grown. Other faces, endings or oxygen contents can give very different values."], "caution": "Some of these results are doubtful; see the notes after them.", "substrate": {"formula": "MoO3", "space_group": "Pnma", "lattice_lengths_A": [13.616, 3.687, 3.901], "face": "(100)", "cells_in_the_ending": 1, "outer_planes_before_relaxing": "O, MoO at 1.8 Å, O at 2.2 Å", "on_the_relaxed_bare_face": "each element's outermost atom lies at a depth of 0.0 Å for O and 1.7 Å for Mo", "hse06_gap_eV": 3.2, "r2scan_rvv10_gap_without_spin_orbit_coupling_eV": 2.25, "spin_orbit_coupling_included": true, "bare_ionisation_energy_eV": 9.53, "bare_electron_affinity_eV": 6.32}, "film": {"formula": "IrO2", "space_group": "P4_2/mnm", "lattice_lengths_A": [4.47, 4.47, 3.159], "face": "(100)", "cells_in_the_ending": 1, "outer_planes_before_relaxing": "O, Ir at 0.9 Å, O at 1.7 Å, O at 2.2 Å", "on_the_relaxed_bare_face": "each element's outermost atom lies at a depth of 0.0 Å for O and 0.9 Å for Ir", "note": "The lattice lengths are the unstrained crystal's, and the bare levels the strained film's.", "bare_work_function_eV": 6.26}, "fit": "5 cells of IrO₂(100) on 5 of MoO₃(100), with [01-1] along [011], in 71.9 Å² and 210 atoms; the film is strained by +3.9% and −2.0% in the plane and −0.9% along its normal", "values": {"electron_barrier_eV": 0.76, "hole_barrier_eV": 2.44, "work_of_separation_J_per_m2": 1.49, "shortest_distance_across_A": 1.84, "interface_dipole_eV": -0.82}, "standard_errors": {}, "definitions": {"electron_barrier_eV": "The substrate's conduction edge less the Fermi level.", "hole_barrier_eV": "The Fermi level less the substrate's valence edge.", "work_of_separation_J_per_m2": "The energy to part the interface into two relaxed slabs, with the film still strained.", "shortest_distance_across_A": "The shortest distance between an atom of the substrate and one of the film.", "interface_dipole_eV": "How far joining raises the film's levels against the substrate's, from where a common vacuum level puts them."}, "search": ["the learned potential PET-MAD, with D3's dispersion, relaxed 32 placings, and has a work of separation of 1.22 J/m² for this one", "MoO₃ ends, before relaxing and in one cell of its face, in O, MoO at 1.8 Å, O at 2.2 Å", "IrO₂ ends, before relaxing and in one cell of its face, in O, Ir at 0.9 Å, O at 1.7 Å, O at 2.2 Å"], "other_endings": [], "bonding": "shortest distance across 1.84 Å (O–Mo, the film's atom first); contacts within 1.17 times their covalent radii and 0.7 Å of both atoms' shortest: O–Mo 2.8 per nm² at 1.84–2.04 Å, Ir–O 7.0 per nm² at 1.93–2.03 Å", "structure": {"cell_A": [[3.687, 3.901, 0.0], [-11.061, 7.803, 0.0], [0.0, 0.0, 48.0]], "symbols": "O Mo O O O O Mo O O Mo O O O O Mo O O Mo O O O O Mo O O Mo O O O O Mo O O Mo O O O O Mo O O Mo O O O O Mo O O Mo O O O O Mo O O Mo O O O O Mo O O Mo O O O O Mo O O Mo O O O O Mo O O Mo O O O O Mo O O Mo O O O O Mo O O Mo O O O O Mo O O Mo O O O O Mo O O Mo O O O O Mo O O Ir O O Ir O O Ir O O Ir O O Ir O O Ir O O Ir O O Ir O O Ir O O Ir O O Ir O O Ir O O Ir O O Ir O O Ir O O Ir O O Ir O O Ir O O Ir O O Ir O O Ir O O Ir O O Ir O O Ir O O Ir O O Ir O O Ir O O Ir O O Ir O O Ir O", "substrate_atoms": 120, "positions_from_the_learned_potential_A": [[-6.45, 7.92, 7.23], [-6.45, 8.09, 8.89], [-6.46, 9.82, 9.1], [-4.61, 7.79, 9.43], [-10.14, 7.8, 11.26], [-4.61, 9.68, 11.56], [-8.3, 7.51, 11.79], [-8.3, 7.67, 13.46], [-6.45, 9.62, 14.05], [-6.45, 9.45, 15.72], [-10.14, 7.72, 15.94], [-4.61, 9.75, 16.25], [-6.45, 9.75, 18.07], [-4.61, 7.89, 18.38], [-8.3, 6.15, 18.6], [-8.3, 5.99, 20.27], [-6.45, 7.94, 20.86], [-6.51, 8.07, 22.52], [-6.47, 9.8, 22.79], [-4.54, 7.87, 23.09], [-10.22, 7.67, 25.09], [-4.62, 9.72, 25.07], [-8.54, 7.49, 25.57], [-8.72, 7.29, 27.29], [-2.77, 4.01, 7.23], [-2.77, 4.18, 8.89], [-2.77, 5.92, 9.1], [-0.93, 3.89, 9.43], [-2.77, 7.8, 11.26], [-0.93, 5.78, 11.56], [-4.61, 3.61, 11.79], [-4.61, 3.77, 13.46], [-2.77, 5.72, 14.05], [-2.77, 5.55, 15.72], [-2.77, 7.72, 15.94], [-0.92, 5.85, 16.25], [-2.77, 5.85, 18.07], [-0.92, 3.98, 18.38], [-0.92, 6.15, 18.6], [-0.92, 5.99, 20.27], [-2.77, 4.04, 20.86], [-2.64, 4.18, 22.52], [-2.65, 5.93, 22.81], [-0.9, 3.83, 22.91], [-2.68, 8.17, 25.19], [-1.0, 6.08, 25.44], [-4.63, 3.86, 25.38], [-3.93, 4.46, 27.0], [-2.77, 7.92, 7.23], [-2.77, 8.09, 8.89], [-6.46, 5.92, 9.1], [-4.61, 3.89, 9.43], [-6.46, 7.8, 11.26], [-4.61, 5.78, 11.56], [-4.61, 7.51, 11.79], [-4.61, 7.67, 13.46], [-6.45, 5.72, 14.05], [-6.45, 5.55, 15.72], [-6.45, 7.72, 15.94], [-4.61, 5.85, 16.25], [-6.45, 5.85, 18.07], [-4.61, 3.98, 18.38], [-4.61, 6.15, 18.6], [-4.61, 5.99, 20.27], [-2.77, 7.94, 20.86], [-2.72, 8.1, 22.51], [-6.33, 5.93, 22.74], [-4.52, 3.98, 23.29], [-6.44, 7.7, 25.03], [-4.31, 6.01, 25.04], [-4.66, 7.67, 25.36], [-4.57, 7.8, 27.11], [-10.14, 7.92, 7.23], [-10.14, 8.09, 8.89], [0.92, 2.02, 9.1], [-8.3, 7.79, 9.43], [0.92, 3.9, 11.26], [-8.3, 9.68, 11.56], [2.76, 3.61, 11.79], [2.77, 3.77, 13.46], [0.92, 1.82, 14.05], [0.92, 1.65, 15.72], [0.92, 3.82, 15.94], [-8.3, 9.75, 16.25], [0.92, 1.95, 18.07], [-8.3, 7.89, 18.38], [-8.3, 10.05, 18.6], [-8.3, 9.89, 20.27], [-10.14, 7.94, 20.86], [-10.2, 8.05, 22.52], [0.92, 1.97, 22.81], [-8.3, 7.77, 23.01], [0.92, 3.69, 25.05], [-8.23, 9.52, 25.24], [2.38, 3.32, 25.88], [1.69, 2.69, 27.36], [0.92, 4.01, 7.23], [0.92, 4.18, 8.89], [-2.77, 2.02, 9.1], [2.76, 3.89, 9.43], [-2.77, 3.9, 11.26], [-0.93, 1.88, 11.56], [-0.92, 3.61, 11.79], [-0.92, 3.77, 13.46], [0.92, 5.72, 14.05], [0.92, 5.55, 15.72], [-2.77, 3.82, 15.94], [-0.92, 1.95, 16.25], [-2.77, 1.95, 18.07], [2.77, 3.98, 18.38], [-0.92, 2.25, 18.6], [-0.92, 2.08, 20.27], [0.92, 4.04, 20.86], [0.94, 4.16, 22.53], [-2.77, 1.99, 22.81], [2.76, 3.85, 23.04], [-2.55, 3.76, 25.0], [-0.89, 1.51, 25.59], [-1.78, 2.8, 26.32], [0.78, 5.77, 27.29], [-4.04, 7.92, 40.77], [-7.55, 5.69, 39.79], [-2.6, 8.23, 38.96], [-5.21, 9.42, 38.44], [-5.68, 7.68, 37.58], [-6.15, 5.95, 36.72], [-4.31, 7.9, 36.2], [-7.53, 5.73, 35.35], [-2.62, 8.25, 34.52], [-5.2, 9.42, 33.96], [-5.68, 7.68, 33.14], [-6.16, 5.94, 32.31], [-4.31, 7.88, 31.76], [-7.52, 5.72, 30.93], [-2.61, 8.26, 30.12], [-5.16, 9.41, 29.54], [-5.72, 7.67, 28.69], [-6.2, 5.92, 27.89], [-8.46, 7.14, 40.77], [-8.29, 8.81, 39.79], [-7.03, 7.45, 38.96], [-9.64, 8.64, 38.44], [-6.42, 10.8, 37.58], [-6.89, 9.07, 36.72], [-8.74, 7.12, 36.2], [-8.26, 8.86, 35.35], [-7.04, 7.47, 34.52], [-9.62, 8.64, 33.96], [-6.42, 10.81, 33.13], [-6.89, 9.06, 32.3], [-8.74, 7.12, 31.74], [-8.25, 8.86, 30.92], [-7.03, 7.46, 30.12], [-9.62, 8.66, 29.55], [-6.37, 10.8, 28.71], [-6.79, 9.08, 27.87], [1.12, 5.58, 40.77], [-2.39, 3.35, 39.79], [-1.13, 1.99, 38.96], [-3.74, 3.17, 38.44], [-0.52, 5.34, 37.58], [-0.99, 3.61, 36.72], [0.85, 5.56, 36.2], [-2.36, 3.39, 35.35], [-1.14, 2.01, 34.52], [-3.72, 3.17, 33.96], [-0.52, 5.33, 33.12], [-1.0, 3.59, 32.27], [0.85, 5.54, 31.74], [-2.37, 3.37, 30.89], [-1.16, 1.99, 29.99], [-3.79, 3.19, 29.56], [-0.56, 5.43, 28.68], [-0.87, 3.65, 27.66], [1.86, 2.46, 40.77], [2.03, 4.13, 39.79], [-7.77, 10.57, 38.96], [0.68, 3.96, 38.44], [0.22, 2.22, 37.58], [-0.25, 0.48, 36.72], [1.59, 2.44, 36.2], [2.06, 4.17, 35.35], [-7.78, 10.59, 34.52], [0.7, 3.95, 33.96], [0.22, 2.21, 33.13], [-0.27, 0.48, 32.27], [1.59, 2.44, 31.76], [2.06, 4.16, 30.88], [-7.76, 10.58, 30.06], [0.69, 3.98, 29.51], [0.28, 2.22, 28.66], [-0.11, 0.43, 27.77], [-3.3, 4.8, 40.77], [-3.13, 6.47, 39.79], [-1.87, 5.11, 38.96], [-4.48, 6.3, 38.44], [-4.94, 4.56, 37.58], [-1.73, 6.73, 36.72], [-3.58, 4.78, 36.2], [-3.1, 6.51, 35.35], [-1.88, 5.13, 34.52], [-4.46, 6.3, 33.96], [-4.94, 4.55, 33.13], [-1.76, 6.7, 32.3], [-3.58, 4.76, 31.73], [-3.12, 6.5, 30.89], [-1.91, 5.11, 30.05], [-4.44, 6.3, 29.48], [-5.04, 4.56, 28.65], [-1.87, 6.72, 27.97]], "relaxed_positions_A": [[-6.45, 7.92, 7.23], [-6.45, 8.09, 8.89], [-6.46, 9.82, 9.1], [-4.61, 7.79, 9.43], [-10.14, 7.8, 11.26], [-4.61, 9.68, 11.56], [-8.3, 7.51, 11.79], [-8.3, 7.67, 13.46], [-6.45, 9.62, 14.05], [-6.45, 9.45, 15.72], [-10.14, 7.72, 15.94], [-4.61, 9.75, 16.25], [-6.45, 9.75, 18.07], [-4.61, 7.89, 18.38], [-8.3, 6.15, 18.6], [-8.3, 5.99, 20.27], [-6.45, 7.94, 20.86], [-6.5, 8.09, 22.52], [-6.45, 9.81, 22.75], [-4.61, 7.81, 23.07], [-10.2, 7.82, 24.89], [-4.72, 9.7, 25.0], [-8.54, 7.49, 25.43], [-8.91, 7.21, 27.12], [-2.77, 4.01, 7.23], [-2.77, 4.18, 8.89], [-2.77, 5.92, 9.1], [-0.93, 3.89, 9.43], [-2.77, 7.8, 11.26], [-0.93, 5.78, 11.56], [-4.61, 3.61, 11.79], [-4.61, 3.77, 13.46], [-2.77, 5.72, 14.05], [-2.77, 5.55, 15.72], [-2.77, 7.72, 15.94], [-0.92, 5.85, 16.25], [-2.77, 5.85, 18.07], [-0.92, 3.98, 18.38], [-0.92, 6.15, 18.6], [-0.92, 5.99, 20.27], [-2.77, 4.04, 20.86], [-2.67, 4.18, 22.53], [-2.72, 5.93, 22.77], [-0.92, 3.85, 22.92], [-2.79, 8.12, 24.97], [-1.04, 6.06, 25.25], [-4.74, 3.84, 25.33], [-3.89, 4.27, 26.94], [-2.77, 7.92, 7.23], [-2.77, 8.09, 8.89], [-6.46, 5.92, 9.1], [-4.61, 3.89, 9.43], [-6.46, 7.8, 11.26], [-4.61, 5.78, 11.56], [-4.61, 7.51, 11.79], [-4.61, 7.67, 13.46], [-6.45, 5.72, 14.05], [-6.45, 5.55, 15.72], [-6.45, 7.72, 15.94], [-4.61, 5.85, 16.25], [-6.45, 5.85, 18.07], [-4.61, 3.98, 18.38], [-4.61, 6.15, 18.6], [-4.61, 5.99, 20.27], [-2.77, 7.94, 20.86], [-2.77, 8.09, 22.52], [-6.45, 5.92, 22.71], [-4.62, 3.96, 23.21], [-6.49, 7.66, 24.96], [-4.39, 5.95, 25.05], [-4.71, 7.64, 25.31], [-4.67, 7.79, 27.05], [-10.14, 7.92, 7.23], [-10.14, 8.09, 8.89], [0.92, 2.02, 9.1], [-8.3, 7.79, 9.43], [0.92, 3.9, 11.26], [-8.3, 9.68, 11.56], [2.76, 3.61, 11.79], [2.77, 3.77, 13.46], [0.92, 1.82, 14.05], [0.92, 1.65, 15.72], [0.92, 3.82, 15.94], [-8.3, 9.75, 16.25], [0.92, 1.95, 18.07], [-8.3, 7.89, 18.38], [-8.3, 10.05, 18.6], [-8.3, 9.89, 20.27], [-10.14, 7.94, 20.86], [-10.18, 8.11, 22.52], [0.95, 2.03, 22.77], [-8.3, 7.8, 23.1], [1.13, 3.78, 24.89], [-8.09, 9.57, 25.3], [2.36, 3.28, 26.0], [1.37, 2.47, 27.19], [0.92, 4.01, 7.23], [0.92, 4.18, 8.89], [-2.77, 2.02, 9.1], [2.76, 3.89, 9.43], [-2.77, 3.9, 11.26], [-0.93, 1.88, 11.56], [-0.92, 3.61, 11.79], [-0.92, 3.77, 13.46], [0.92, 5.72, 14.05], [0.92, 5.55, 15.72], [-2.77, 3.82, 15.94], [-0.92, 1.95, 16.25], [-2.77, 1.95, 18.07], [2.77, 3.98, 18.38], [-0.92, 2.25, 18.6], [-0.92, 2.08, 20.27], [0.92, 4.04, 20.86], [0.94, 4.18, 22.52], [-2.82, 2.01, 22.79], [2.78, 3.92, 22.88], [-2.71, 3.8, 24.86], [-0.95, 1.73, 25.46], [-2.07, 2.76, 26.23], [0.67, 5.49, 27.17], [-4.22, 7.77, 40.59], [-7.74, 5.54, 39.61], [-2.79, 8.08, 38.78], [-5.4, 9.26, 38.26], [-5.87, 7.53, 37.4], [-6.34, 5.79, 36.55], [-4.5, 7.75, 36.02], [-7.71, 5.58, 35.17], [-2.8, 8.09, 34.34], [-5.38, 9.26, 33.78], [-5.86, 7.52, 32.96], [-6.33, 5.78, 32.14], [-4.49, 7.73, 31.59], [-7.7, 5.57, 30.76], [-2.8, 8.11, 29.95], [-5.36, 9.27, 29.4], [-5.86, 7.52, 28.57], [-6.3, 5.8, 27.72], [-8.65, 6.99, 40.59], [-8.48, 8.66, 39.61], [-7.22, 7.3, 38.78], [-9.83, 8.48, 38.26], [-6.6, 10.65, 37.4], [-7.08, 8.91, 36.55], [-8.93, 6.96, 36.02], [-8.45, 8.7, 35.17], [-7.23, 7.31, 34.34], [-9.81, 8.48, 33.78], [-6.6, 10.64, 32.95], [-7.08, 8.9, 32.12], [-8.91, 6.96, 31.59], [-8.45, 8.7, 30.74], [-7.22, 7.31, 29.95], [-9.83, 8.49, 29.37], [-6.55, 10.63, 28.53], [-6.99, 8.89, 27.74], [0.94, 5.43, 40.59], [-2.58, 3.2, 39.61], [-1.32, 1.84, 38.78], [-3.93, 3.02, 38.26], [-0.71, 5.19, 37.4], [-1.18, 3.45, 36.55], [0.66, 5.4, 36.02], [-2.55, 3.24, 35.17], [-1.33, 1.85, 34.34], [-3.91, 3.02, 33.78], [-0.7, 5.18, 32.95], [-1.17, 3.44, 32.11], [0.68, 5.39, 31.58], [-2.55, 3.22, 30.74], [-1.36, 1.83, 29.87], [-3.95, 3.04, 29.4], [-0.74, 5.26, 28.56], [-1.13, 3.51, 27.62], [1.67, 2.31, 40.59], [1.84, 3.98, 39.61], [-7.95, 10.42, 38.78], [0.5, 3.8, 38.26], [0.03, 2.07, 37.4], [-0.44, 0.33, 36.55], [1.4, 2.28, 36.02], [1.87, 4.02, 35.17], [-7.97, 10.43, 34.34], [0.52, 3.8, 33.78], [0.04, 2.06, 32.95], [-0.43, 0.32, 32.11], [1.42, 2.27, 31.58], [1.87, 4.0, 30.73], [-7.96, 10.42, 29.88], [0.47, 3.8, 29.4], [0.05, 2.07, 28.54], [-0.34, 0.26, 27.55], [-3.49, 4.65, 40.59], [-3.32, 6.32, 39.61], [-2.06, 4.96, 38.78], [-4.66, 6.14, 38.26], [-5.13, 4.41, 37.4], [-1.92, 6.57, 36.55], [-3.76, 4.62, 36.02], [-3.29, 6.36, 35.17], [-2.07, 4.97, 34.34], [-4.65, 6.14, 33.78], [-5.12, 4.4, 32.96], [-1.92, 6.56, 32.13], [-3.75, 4.61, 31.59], [-3.29, 6.35, 30.74], [-2.09, 4.97, 29.91], [-4.64, 6.13, 29.36], [-5.17, 4.4, 28.51], [-2.01, 6.55, 27.78]], "largest_force_eV_per_A": 0.185}, "notes_on_the_results": {"warnings": ["The joined cell has rearranged, moving an atom of O in MoO₃ by 3.0 Å, and another search could end elsewhere."]}, "run_times": ["structure search with the learned potential PET-MAD and D3 (210 atoms): 730 s on 16 vCPUs (AMD EPYC).", "r²SCAN+rVV10 potentials and edges of a bulk crystal in our DFT code (16 atoms): 6 s on 16 vCPUs (AMD EPYC).", "HSE06 band edges of a bulk crystal in our DFT code (16 atoms): 13 s on 16 vCPUs (Intel Xeon).", "r²SCAN+rVV10 relaxation of a slab in our DFT code, 5 runs (90 to 210 atoms): 315 to 4,612 s each on 16 vCPUs (AMD EPYC, Intel Xeon).", "r²SCAN+rVV10 single point of a slab in our DFT code (210 atoms): 303 s on 60 vCPUs (AMD EPYC).", "r²SCAN+rVV10 single point of a slab in our DFT code, 2 runs (90 to 120 atoms): 156 to 211 s each on 16 vCPUs (AMD EPYC)."]}